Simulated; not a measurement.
{"formula": "Y2NiSb", "space_group": "Pnma", "property": "orbital make-up of the electronic states", "method": {"name": "r²SCAN, with Löwdin's projections of the states", "program": "our DFT code", "known_error": "In our tests on 61 crystals, our DFT code and VASP agreed within 0.05 eV on a centre and 1 point on a share nine times in ten, but another choice of orbitals often changes a share by 10 to 60% of itself, and typically moves a centre by 0.1 eV, or by 0.3 for an early metal's d and 0.7 for a metal's p."}, "notes": ["Our DFT code projects the states on free atoms' orbitals, made orthogonal by Löwdin's method, and our own script averages over energy, so counts and shares are approximate.", "A shell's centre is the mean energy of the middle 80% of its filled states, over all its element's atoms, and its marks are the means around their 10% and 90% points. Its count includes its share of the bonds, so a formally empty shell has one too.", "Energies are from the Fermi level, and states are counted down to −12 eV, or −17 for Y 4d, Sb 5s and Sb 5p. A shell may have gaps between its marks, so its centre is a mean and needn't be a level. Weight in a distant band can pull a mark far out, and the centre too.", "Densities of states are of both spins, and are converged to about 5%, except beside narrow peaks and in dips. Those at the Fermi level are averaged over about 0.1 eV, so beside a steep edge they take in its tail.", "The rest of the states lies in shells that aren't named, such as most elements' outer s, or in no orbital, as between the atoms. Most metals' empty p shells aren't projected on, so their neighbours' counts and shares take in part of that weight.", "The d shell of Y is wide enough to take in part of the neighbours' states, so its weight in the filled states and at the Fermi level can be too high.", "These states are calculated without spin–orbit coupling, which would split Sb 5p."], "caution": "The crystal's structure or ground state is in some doubt; see the notes after the results.", "values": {"filled_shells": {"Y 4d": {"electrons_per_atom": 2.1, "centre_eV": -2.2, "lower_mark_eV": -5.7, "upper_mark_eV": -0.3}, "Ni 3d": {"electrons_per_atom": 8.9, "centre_eV": -1.94, "lower_mark_eV": -2.9, "upper_mark_eV": -0.8}, "Sb 5s": {"electrons_per_atom": 1.5, "centre_eV": -9.99, "lower_mark_eV": -10.4, "upper_mark_eV": -8.3}, "Sb 5p": {"electrons_per_atom": 3.9, "centre_eV": -3.19, "lower_mark_eV": -4.6, "upper_mark_eV": -1.4}}, "states_at_the_fermi_level_per_eV_per_atom": 0.76, "mean_states_per_eV_per_atom_in_ranges_from_the_fermi_level": {"−1.5 to 0 eV": 0.81, "−0.3 to 0 eV": 0.59, "0 to 0.3 eV": 0.67, "0 to 1.5 eV": 0.72}, "shares_at_the_fermi_level_percent": {"Y 4d": 62, "Ni 3d": 17, "Sb 5p": 6, "Sb 5s": 1, "the rest": 16}, "states_at_the_fermi_level_per_eV_per_atom_of_its_element": {"Y 4d": 0.94, "Ni 3d": 0.51, "Sb 5s": 0.016, "Sb 5p": 0.17}}, "structure": {"cell": {"a": 7.861, "b": 4.292, "c": 11.473}, "sites": [["Y", "4c", 0.0363, 0.25, 0.1998], ["Y", "4c", 0.2845, 0.25, 0.9501], ["Ni", "4c", 0.4296, 0.25, 0.5238], ["Sb", "4c", 0.1653, 0.25, 0.6598]], "relaxed_in": "r²SCAN", "starting_structure": "a guess, made by putting other elements into another crystal's structure, and relaxing or resizing it with learned potentials"}, "ground_state": {"method": "r²SCAN", "program": "our DFT code", "energy_above_hull_meV_per_atom": 6, "magnetic_order": "ferromagnetic", "kind_of_order_is_decided_in_this_method": false}, "notes_on_the_results": {"notes": ["Within 1.5 eV of the Fermi level the density of states, per eV and atom and averaged over about 0.1 eV, is highest (1.50) at the lower end of that range. Within 1.5 eV of the Fermi level it is lowest (0.47) at −1.05 eV.", "The remaining notes are on the crystal's structure and ground state.", "The magnetic order is undecided, since a rougher run with opposed spins, which are slight within the atomic spheres, ended near or below parallel spins and wasn't followed up. DFT often gives a metal weak moments that the real one lacks, so this one's may not be real."]}, "run_times": {"this_property": ["Our DFT code, r²SCAN single point with density of states (16 atoms, 120 k-points, 810-point k-mesh for the density of states, spin-polarised): 2.0 min on 16 vCPUs (AMD EPYC)."]}}